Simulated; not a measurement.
{"series": "Reactions at a model of an amino group (silicon nitride, as Si(NH2)4), at its H–NHSi(NH2)3: oxidative addition", "what_changes": "the molecule", "about": "These values are gathered from the members' own records, and the series may have further members that aren't given here. A pair of members is compared in the methods that have both. The methods disagree on it if two put it in opposite orders, each by more than any stated margin, and it's otherwise too close to tell if one is within that margin. Signs are counted likewise. A percentage is null where the mean size is within the margin. Agreement between methods doesn't show that they're right.", "quantities": [{"quantity": "the reaction's enthalpy at 298 K, in kJ/mol", "methods_and_checks": ["Single points in def2-TZVPD in PySCF, on ωB97X-D3(BJ) structures (or in a few cases ωB97X-V's) that the learned potential OrbMol-v2 proposed, with harmonic thermal terms. Each is one reaction of free molecules in the gas, which was listed by rule, and the pair may react faster in another way. Against measurements on small molecules, ωB97M-V missed three of our five marks. Its reaction enthalpies are off by 7 kJ/mol on average (8%) in 27 cases with no transition metal, which passed, and by 20 (24%) in 14 with one, which missed. Its 16 rates of abstraction are off threefold on average, which passed. Its 12 other rates are off twentyfold, and their changes between like cases by 106%, which missed. The worst are its only two of transition metals: Ti(NMe2)4 with NH3 is ten million times too slow, for no known reason, and Fe(CO)4 with H2, which changes spin, 20,000 times too fast. Its 20 activation energies are off by 7 kJ/mol (42%), which missed. In that order CCSD(T), which lacks that Ti case, is off by 6%, 16%, elevenfold, eightfold and 21%. Four more cases have no calculated rate. Nearly all the rates are of silanes and germanes, and none is of Mo, W, Ru, Rh or Ir, nor of an exchange between centres, a silylation, an addition to an oxo or a transfer of O. The second reactant is a small molecule that stands for one site of a surface, and its other groups only cap the bonds that would go on into the solid. It's free in the gas, so it lacks the solid's stiffness, crowding and neighbouring sites, and a cap that bends round and binds can set a value or a trend. Each molecule is taken as a monomer, though some dimerise, as many of Al's do. No site's model was checked against a measurement on a surface. So a small difference between two sites may be chance."], "members": [{"member": "CoCp(CO) + Si(NH2)4 → CoH(NHSi(NH2)3)Cp(CO) (Cp is cyclopentadienyl, C5H5) (CoCp(CO) as a triplet)", "note": "CoCp(CO) is a fragment of the precursor CoCp(CO)2, and the cost of making it is left out. Its own record has doubts.", "ωB97M-V": 58.7, "PW6B95-D3(BJ)": 67.5, "PBE0-D3(BJ)": 66.8, "r²SCAN-D4": 12.5}, {"member": "Mo(CO)5 + Si(NH2)4 → MoH(NHSi(NH2)3)(CO)5", "note": "Mo(CO)5 is a fragment of the precursor Mo(CO)6, and the cost of making it is left out. The pair has a bound form at -122 kJ/mol in ωB97M-V, far under both the free reactants and the products. Unless only a cap holds that, the molecule may stay on the site instead, or react in another way. Its own record has other doubts.", "ωB97M-V": 23.4, "PW6B95-D3(BJ)": 43.1, "PBE0-D3(BJ)": 42.2, "r²SCAN-D4": 37.6}, {"member": "Mo(MeCp)(CO)(NO) + Si(NH2)4 → MoH(NHSi(NH2)3)(MeCp)(CO)(NO) (MeCp is methylcyclopentadienyl, C6H7)", "note": "Mo(MeCp)(CO)(NO) is a fragment of the precursor Mo(MeCp)(CO)2(NO), and the cost of making it is left out. Its own record has doubts.", "ωB97M-V": -68.3, "PW6B95-D3(BJ)": -62.6, "PBE0-D3(BJ)": -67.1, "r²SCAN-D4": -78.2}, {"member": "Mo(cyclo[CH2CHCHCHCHCHCH])(CO)2 + Si(NH2)4 → MoH(cyclo[CH2CHCHCHCHCHCH])(NHSi(NH2)3)(CO)2", "note": "Mo(cyclo[CH2CHCHCHCHCHCH])(CO)2 is a fragment of the precursor Mo(cyclo[CH2CHCHCHCHCHCH])(CO)3, and the cost of making it is left out. Its own record has doubts.", "ωB97M-V": -35.0, "PW6B95-D3(BJ)": -25.0, "PBE0-D3(BJ)": -22.7, "r²SCAN-D4": -30.1}, {"member": "MoCp2 + Si(NH2)4 → MoH(NHSi(NH2)3)Cp2 (Cp is cyclopentadienyl, C5H5) (MoCp2 as a triplet)", "note": "MoCp2 is a fragment of the precursor MoH2Cp2, and the cost of making it is left out. Its own record has doubts.", "ωB97M-V": -48.4, "PW6B95-D3(BJ)": -61.6, "PBE0-D3(BJ)": -54.1, "r²SCAN-D4": -68.8}, {"member": "Ru(C2H5)Cp(CO) + Si(NH2)4 → RuH(NHSi(NH2)3)(C2H5)Cp(CO) (Cp is cyclopentadienyl, C5H5)", "note": "Ru(C2H5)Cp(CO) is a fragment of the precursor Ru(C2H5)Cp(CO)2, and the cost of making it is left out. Its own record has doubts.", "ωB97M-V": 67.4, "PW6B95-D3(BJ)": 73.3, "PBE0-D3(BJ)": 67.3, "r²SCAN-D4": 51.2}, {"member": "Ru(C6H6) + Si(NH2)4 → RuH(NHSi(NH2)3)(C6H6) (C6H6 is benzene, C6H6) (Ru(C6H6) as a triplet)", "note": "Ru(C6H6) is a fragment of the precursor Ru(C6H6)(chd), and the cost of making it is left out. In the product the new group has bent back and binds the metal again (Ru–N 2.15 Å, order 0.48), which lowers its enthalpy and entropy. A surface may not allow that, unless it's by a neighbouring group of the site itself. Its own record has other doubts.", "ωB97M-V": -187.6, "PW6B95-D3(BJ)": -188.2, "PBE0-D3(BJ)": -191.4, "r²SCAN-D4": -221.4}, {"member": "Ru(cymene) + Si(NH2)4 → RuH(NHSi(NH2)3)(cymene) (cymene is p-cymene, C10H14) (Ru(cymene) as a triplet)", "note": "Ru(cymene) is a fragment of the precursor Ru(cymene)(chd), and the cost of making it is left out. In the product the new group has bent back and binds the metal again (Ru–N 2.15 Å, order 0.49), which lowers its enthalpy and entropy. A surface may not allow that, unless it's by a neighbouring group of the site itself. Its own record has other doubts.", "ωB97M-V": -201.0, "PW6B95-D3(BJ)": -201.6, "PBE0-D3(BJ)": -202.9, "r²SCAN-D4": -229.8}, {"member": "Ru(dmbd)(CO)2 + Si(NH2)4 → RuH(NHSi(NH2)3)(dmbd)(CO)2 (dmbd is 2,3-dimethylbutadiene, C6H10)", "note": "Ru(dmbd)(CO)2 is a fragment of the precursor Ru(dmbd)(CO)3, and the cost of making it is left out. In the product the new group has bent back and binds the metal again (Ru–N 2.18 Å, order 0.41), which lowers its enthalpy and entropy. A surface may not allow that, unless it's by a neighbouring group of the site itself. Its own record has other doubts.", "ωB97M-V": -34.6, "PW6B95-D3(BJ)": -27.4, "PBE0-D3(BJ)": -23.3, "r²SCAN-D4": -37.3}], "agreement": {"margin": 4.0, "all methods": {"on_each_member's_sign": {"agree": 9, "disagree": 0}, "on_each_pair's_order": {"agree": 32, "disagree": 1, "too_close_to_tell": 3}}, "PW6B95-D3(BJ) against ωB97M-V": {"on_each_member's_sign": {"agree": 9, "disagree": 0}, "on_each_pair's_order": {"agree": 34, "disagree": 0, "too_close_to_tell": 2}, "mean_difference": 4.77, "mean_absolute_difference_as_percent_of_the_mean_size": 9.9, "mean_absolute_difference_in_changes_between_members_as_percent_of_their_mean_size": 9.1}, "PBE0-D3(BJ) against ωB97M-V": {"on_each_member's_sign": {"agree": 9, "disagree": 0}, "on_each_pair's_order": {"agree": 34, "disagree": 0, "too_close_to_tell": 2}, "mean_difference": 4.47, "mean_absolute_difference_as_percent_of_the_mean_size": 8.7, "mean_absolute_difference_in_changes_between_members_as_percent_of_their_mean_size": 9.0}, "r²SCAN-D4 against ωB97M-V": {"on_each_member's_sign": {"agree": 9, "disagree": 0}, "on_each_pair's_order": {"agree": 34, "disagree": 1, "too_close_to_tell": 1}, "mean_difference": -15.4, "mean_absolute_difference_as_percent_of_the_mean_size": 24.4, "mean_absolute_difference_in_changes_between_members_as_percent_of_their_mean_size": 20.9}}}, {"quantity": "the enthalpy of the fastest path's highest saddle over the free reactants at 298 K, in kJ/mol", "methods_and_checks": ["Single points in def2-TZVPD in PySCF, on ωB97X-D3(BJ) structures (or in a few cases ωB97X-V's) that the learned potential OrbMol-v2 proposed, with harmonic thermal terms. Each is one reaction of free molecules in the gas, which was listed by rule, and the pair may react faster in another way. Against measurements on small molecules, ωB97M-V missed three of our five marks. Its reaction enthalpies are off by 7 kJ/mol on average (8%) in 27 cases with no transition metal, which passed, and by 20 (24%) in 14 with one, which missed. Its 16 rates of abstraction are off threefold on average, which passed. Its 12 other rates are off twentyfold, and their changes between like cases by 106%, which missed. The worst are its only two of transition metals: Ti(NMe2)4 with NH3 is ten million times too slow, for no known reason, and Fe(CO)4 with H2, which changes spin, 20,000 times too fast. Its 20 activation energies are off by 7 kJ/mol (42%), which missed. In that order CCSD(T), which lacks that Ti case, is off by 6%, 16%, elevenfold, eightfold and 21%. Four more cases have no calculated rate. Nearly all the rates are of silanes and germanes, and none is of Mo, W, Ru, Rh or Ir, nor of an exchange between centres, a silylation, an addition to an oxo or a transfer of O. The second reactant is a small molecule that stands for one site of a surface, and its other groups only cap the bonds that would go on into the solid. It's free in the gas, so it lacks the solid's stiffness, crowding and neighbouring sites, and a cap that bends round and binds can set a value or a trend. Each molecule is taken as a monomer, though some dimerise, as many of Al's do. No site's model was checked against a measurement on a surface. So a small difference between two sites may be chance."], "members": [{"member": "CoCp(CO) + Si(NH2)4 → CoH(NHSi(NH2)3)Cp(CO) (Cp is cyclopentadienyl, C5H5) (CoCp(CO) as a triplet)", "note": "CoCp(CO) is a fragment of the precursor CoCp(CO)2, and the cost of making it is left out. Its own record has doubts.", "ωB97M-V": 95.1, "PW6B95-D3(BJ)": 101.1, "PBE0-D3(BJ)": 95.8, "r²SCAN-D4": 38.7}, {"member": "Mo(CO)5 + Si(NH2)4 → MoH(NHSi(NH2)3)(CO)5", "note": "Mo(CO)5 is a fragment of the precursor Mo(CO)6, and the cost of making it is left out. Its own record has doubts.", "ωB97M-V": 89.9, "PW6B95-D3(BJ)": 99.9, "PBE0-D3(BJ)": 96.6, "r²SCAN-D4": 88.5}, {"member": "Mo(MeCp)(CO)(NO) + Si(NH2)4 → MoH(NHSi(NH2)3)(MeCp)(CO)(NO) (MeCp is methylcyclopentadienyl, C6H7)", "note": "Mo(MeCp)(CO)(NO) is a fragment of the precursor Mo(MeCp)(CO)2(NO), and the cost of making it is left out. Its own record has doubts.", "ωB97M-V": -1.4, "PW6B95-D3(BJ)": -5.2, "PBE0-D3(BJ)": -18.6, "r²SCAN-D4": -28.4}, {"member": "Mo(cyclo[CH2CHCHCHCHCHCH])(CO)2 + Si(NH2)4 → MoH(cyclo[CH2CHCHCHCHCHCH])(NHSi(NH2)3)(CO)2", "note": "Mo(cyclo[CH2CHCHCHCHCHCH])(CO)2 is a fragment of the precursor Mo(cyclo[CH2CHCHCHCHCHCH])(CO)3, and the cost of making it is left out. Its own record has doubts.", "ωB97M-V": 27.0, "PW6B95-D3(BJ)": 25.7, "PBE0-D3(BJ)": 15.1, "r²SCAN-D4": 4.3}, {"member": "MoCp2 + Si(NH2)4 → MoH(NHSi(NH2)3)Cp2 (Cp is cyclopentadienyl, C5H5) (MoCp2 as a triplet)", "note": "MoCp2 is a fragment of the precursor MoH2Cp2, and the cost of making it is left out. Its own record has doubts.", "ωB97M-V": 64.5, "PW6B95-D3(BJ)": 47.5, "PBE0-D3(BJ)": 50.0, "r²SCAN-D4": 41.6}, {"member": "Ru(C2H5)Cp(CO) + Si(NH2)4 → RuH(NHSi(NH2)3)(C2H5)Cp(CO) (Cp is cyclopentadienyl, C5H5)", "note": "Ru(C2H5)Cp(CO) is a fragment of the precursor Ru(C2H5)Cp(CO)2, and the cost of making it is left out. Its own record has doubts.", "ωB97M-V": 87.6, "PW6B95-D3(BJ)": 90.1, "PBE0-D3(BJ)": 81.6, "r²SCAN-D4": 65.4}, {"member": "Ru(C6H6) + Si(NH2)4 → RuH(NHSi(NH2)3)(C6H6) (C6H6 is benzene, C6H6) (Ru(C6H6) as a triplet)", "note": "Ru(C6H6) is a fragment of the precursor Ru(C6H6)(chd), and the cost of making it is left out. The highest saddle is also held by another of the model's groups (Ru–N 2.19 Å, order 0.42). Unless that is a neighbouring group of the site itself, a surface may not offer it, so the saddle may lie too low. Its own record has other doubts.", "ωB97M-V": -76.1, "PW6B95-D3(BJ)": -83.0, "PBE0-D3(BJ)": -87.8, "r²SCAN-D4": -110.8}, {"member": "Ru(chd)(CO)2 + Si(NH2)4 → RuH(NHSi(NH2)3)(chd)(CO)2 (chd is 1,3-cyclohexadiene, C6H8)", "note": "Ru(chd)(CO)2 is a fragment of the precursor Ru(chd)(CO)3, and the cost of making it is left out. Its own record has doubts.", "ωB97M-V": 75.7, "PW6B95-D3(BJ)": 90.0, "PBE0-D3(BJ)": 82.2, "r²SCAN-D4": 75.8}, {"member": "Ru(cymene) + Si(NH2)4 → RuH(NHSi(NH2)3)(cymene) (cymene is p-cymene, C10H14) (Ru(cymene) as a triplet)", "note": "Ru(cymene) is a fragment of the precursor Ru(cymene)(chd), and the cost of making it is left out. The highest saddle is also held by another of the model's groups (Ru–N 2.19 Å, order 0.43). Unless that is a neighbouring group of the site itself, a surface may not offer it, so the saddle may lie too low. Its own record has other doubts.", "ωB97M-V": -82.8, "PW6B95-D3(BJ)": -89.5, "PBE0-D3(BJ)": -94.1, "r²SCAN-D4": -114.6}, {"member": "Ru(dmbd)(CO)2 + Si(NH2)4 → RuH(NHSi(NH2)3)(dmbd)(CO)2 (dmbd is 2,3-dimethylbutadiene, C6H10)", "note": "Ru(dmbd)(CO)2 is a fragment of the precursor Ru(dmbd)(CO)3, and the cost of making it is left out. Its own record has doubts.", "ωB97M-V": 69.3, "PW6B95-D3(BJ)": 83.8, "PBE0-D3(BJ)": 76.5, "r²SCAN-D4": 69.6}], "agreement": {"margin": 4.0, "all methods": {"on_each_member's_sign": {"agree": 9, "disagree": 0, "too_close_to_tell": 1}, "on_each_pair's_order": {"agree": 36, "disagree": 6, "too_close_to_tell": 3}}, "PW6B95-D3(BJ) against ωB97M-V": {"on_each_member's_sign": {"agree": 9, "disagree": 0, "too_close_to_tell": 1}, "on_each_pair's_order": {"agree": 42, "disagree": 0, "too_close_to_tell": 3}, "mean_difference": 1.16, "mean_absolute_difference_as_percent_of_the_mean_size": 12.4, "mean_absolute_difference_in_changes_between_members_as_percent_of_their_mean_size": 16.3}, "PBE0-D3(BJ) against ωB97M-V": {"on_each_member's_sign": {"agree": 9, "disagree": 0, "too_close_to_tell": 1}, "on_each_pair's_order": {"agree": 42, "disagree": 0, "too_close_to_tell": 3}, "mean_difference": -5.15, "mean_absolute_difference_as_percent_of_the_mean_size": 14.0, "mean_absolute_difference_in_changes_between_members_as_percent_of_their_mean_size": 15.0}, "r²SCAN-D4 against ωB97M-V": {"on_each_member's_sign": {"agree": 9, "disagree": 0, "too_close_to_tell": 1}, "on_each_pair's_order": {"agree": 36, "disagree": 6, "too_close_to_tell": 3}, "mean_difference": -21.9, "mean_absolute_difference_as_percent_of_the_mean_size": 32.8, "mean_absolute_difference_in_changes_between_members_as_percent_of_their_mean_size": 27.4}}}]}